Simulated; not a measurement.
{"subject": "Diffusion of Ti in place of Si, with one Si vacancy, along the (011) twin boundary of NiSi (MnP type)", "series": ["Vacancies, alone or with a guest, diffusing along the (011) twin boundary of NiSi (MnP type), in which the moving element changes", "Diffusion of Ti in place of Si, with one Si vacancy, along grain boundaries of NiSi (MnP type), in which the boundary changes"], "method": "Plane-wave PAW r²SCAN, at a cutoff of 480 eV, with no spin–orbit coupling, zero-point energy, tunnelling or entropy. The periodic cell has 160 sites and one defect, 8.3 Å from its images. Its size is fixed, as are the atoms at its second boundary, 14.4 Å away. The perfect crystal's cell has 96 sites, and meshes that are about as dense. A learned potential proposed the defect's forms and the hops between them, some of several atoms at once, within about 4.5 Å of the boundary. An optimiser of ours then relaxed on r²SCAN's forces the forms that might be lowest, and the forms and saddles of the lowest routes, aiming at 0.03 eV/Å, on 6 k-points and with a Gaussian smearing of 0.25 eV. Those runs had no spin. It passed by those of the host's hops that the potential, corrected by the case's DFT results, put about 0.3 eV or more under their route's top. Hops in which atoms pass from site to site in a ring round the cell, or that take an antisite about half its width from the rest of the defect, were left out. Each relaxed hop was traced from end to end, in steps that move no atom by more than about 1 Å, so a short one may have no points but its ends and its top. No frequencies were calculated. Each energy is a single point on 31 k-points, with a search for lower electronic states, extrapolated from a smearing of 0.15 eV. There the program solves a few k-points and interpolates to the rest, and the search's trials take a coarser mesh. The other methods are such single points on r²SCAN's deciding structures, on 31 k-points, scaled to their own volume of NiSi: PBEsol (360 eV, lengths × 0.9978) and RPBE (360 eV, lengths × 1.0162). Lengths, charges and moments are r²SCAN's. A route is a chain of hops that carries Ti on without end, at least partly along the named direction, and its migration barrier is its highest point over that defect's lowest form. A guest and its vacancy or extra atom travel together, within about half the cell's width, so routes on which they part are left out. Of the host's atoms only Si was sent from site to site, so forms and routes with antisites weren't sought, though any that turned up count. They could raise or lower the barrier. Each migration barrier counts from the lowest state in its own cell, so where the boundary binds the mover it can have a higher one than the crystal and still carry more.", "known_errors": "In random cases without a gap, a second search, twice as hard and on another potential, changed the easiest direction's value by 0.03 eV on average (2% of the mean value), and by over 0.1 eV in 4 of 32, and the other direction's by 0.02 eV on average (1% of the mean value), and by over 0.1 eV in 3 of 32. In tests, mostly of metals' grain boundaries, a new search in a cell of about twice the area changed the easiest direction's value by 0.15 eV on average (8% of the mean value), and by over 0.1 eV in 7 of 12, and the other direction's by 0.13 eV on average (6% of the mean value), and by over 0.1 eV in 3 of 11. One ordered boundary or interface at 0 K isn't a real one, which is more disordered and has many routes. ", "lab_check": "Too few measurements could be compared to pass or fail our migration barriers in conducting compounds. The mean error of r²SCAN was 1.56 eV for 3 loosely measured activation energies of guests in films of TiN (205% of their size, with all of ours too high). Such measurements disagree widely, and a film may have open gaps between its grains.", "clean_boundary": {"method": "r²SCAN", "crystal": "MnP type", "disorientation_deg": 62.13, "energy_J_m2": 0.279, "excess_volume_A": 0.04, "work_of_separation_J_m2": 3.16, "roomiest_hole_radius_A": 1.95, "roomiest_hole_radius_in_the_bulk_A": 1.93, "repeat_in_coincidence_cells": 1, "found_by": "A search of 854 trials on interatomic potentials, ranked by the learned PET-MAD, varied the grains' slide, the boundary's number of atoms and its repeat, at the crystal's composition. r²SCAN relaxed the lowest candidates, and this is the lowest of those that ended soundly, or the simplest that ties with it."}, "in_the_perfect_crystal": [{"defect": "Ti in place of Si, with one Si vacancy", "searched": {"PET-MAD": {"starts": 53, "forms": 26, "paths": 162}, "r²SCAN": {"forms": 7, "paths": 4, "further_tops_looked_at": 3}}, "forms": [{"form": "A", "Ti": {"neighbours_A": {"Ni": [2.42, 2.42, 2.42, 2.59, 2.62, 2.65, 2.98], "Si": [2.68, 2.8, 2.85, 2.87, 2.96, 3.05, 3.12]}, "next_atom_beyond_those_A": 3.58, "Voronoi_volume_A3": 13.6, "from_the_nearest_Si_site_A": 0.5, "Bader_charge_e": 1.47}, "emptiest_Si_site_before_it_was_emptied": {"neighbours_A": {"Ni": [2.26, 2.31, 2.31, 2.36, 2.39, 2.39], "Si": [2.65, 2.65]}, "next_atom_beyond_those_A": 3.16, "Voronoi_volume_A3": 12.3}, "nearest_atom_to_that_site_now_A": 1.81, "Ti_to_that_A": 4.2, "over_the_lowest_form_eV": {"r²SCAN": 0.0}}, {"form": "B", "Ti": {"neighbours_A": {"Ni": [2.28, 2.35, 2.44, 2.56, 2.58, 2.86], "Si": [2.62, 2.8]}, "next_atom_beyond_those_A": 3.04, "Voronoi_volume_A3": 14.9, "from_the_nearest_Si_site_A": 0.51, "Bader_charge_e": 1.45}, "emptiest_Si_site_before_it_was_emptied": {"neighbours_A": {"Ni": [2.26, 2.31, 2.31, 2.36, 2.39, 2.39], "Si": [2.65, 2.65]}, "next_atom_beyond_those_A": 3.16, "Voronoi_volume_A3": 12.3}, "nearest_atom_to_that_site_now_A": 2.17, "Ti_to_that_A": 2.17, "over_the_lowest_form_eV": {"r²SCAN": 0.07}}, {"form": "C", "Ti": {"neighbours_A": {"Ni": [2.5, 2.61, 2.74, 2.85, 2.89, 3.08, 3.16], "Si": [2.62, 2.74, 2.8, 2.83, 2.94]}, "next_atom_beyond_those_A": 3.34, "Voronoi_volume_A3": 16.4, "from_the_nearest_Si_site_A": 1.27, "Bader_charge_e": 1.46}, "emptiest_Si_site_before_it_was_emptied": {"neighbours_A": {"Ni": [2.26, 2.31, 2.31, 2.36, 2.39, 2.39], "Si": [2.65, 2.65]}, "next_atom_beyond_those_A": 3.16, "Voronoi_volume_A3": 12.3}, "nearest_atom_to_that_site_now_A": 1.6, "Ti_to_that_A": 1.6, "host_atoms_well_off_their_sites": 2, "over_the_lowest_form_eV": {"r²SCAN": 0.43}}], "main_hops": [{"hop": 1, "between_forms": ["one that isn't listed", "one that isn't listed"], "atoms_that_move_A": [["Si", 2.44]], "Si_at_the_top": {"neighbours_A": {"Ni": [2.13, 2.15]}, "next_atom_beyond_those_A": 2.47, "Voronoi_volume_A3": 14.4, "Bader_charge_e": 0.65}, "top_over_the_lowest_form_eV": {"r²SCAN": 1.12}}, {"hop": 2, "between_forms": ["A", "C"], "atoms_that_move_A": [["Si", 2.39], ["Ni", 1.33], ["Ti", 1.07]], "Ti_at_the_top": {"neighbours_A": {"Ni": [2.45, 2.52, 2.55, 2.68, 2.73, 2.97, 3.11], "Si": [2.61, 2.77, 2.79, 2.82, 2.85]}, "next_atom_beyond_those_A": 3.34, "Voronoi_volume_A3": 14.8, "Bader_charge_e": 1.45}, "top_over_its_two_ends_eV": {"r²SCAN": [1.16, 0.73]}, "top_over_the_lowest_form_eV": {"r²SCAN": 1.16}}], "lowest_route_in_any_direction": {"hops_in_a_repeat": 16, "repeat_A": 3.35, "highest_hop": 2, "migration_barrier_eV": {"r²SCAN": 1.16, "PBEsol": 1.19, "RPBE": 1.06}}}], "at_the_boundary": [{"defect": "Ti in place of Si, with one Si vacancy", "searched": {"PET-MAD": {"starts": 89, "forms": 144, "paths": 899}, "r²SCAN": {"forms": 38, "paths": 12, "further_tops_looked_at": 62}}, "forms": [{"form": "A", "Ti": {"height_A": 3.84, "neighbours_A": {"Ni": [2.41, 2.43, 2.45, 2.52, 2.59, 2.64, 2.94], "Si": [2.75, 2.76, 2.88, 2.89, 2.9, 3.0, 3.07]}, "next_atom_beyond_those_A": 3.65, "Voronoi_volume_A3": 13.4, "from_the_nearest_Si_site_A": 0.58, "Bader_charge_e": 1.47}, "emptiest_Si_site_before_it_was_emptied": {"height_A": 1.96, "neighbours_A": {"Ni": [2.22, 2.24, 2.3, 2.34, 2.38, 2.52], "Si": [2.61, 2.69]}, "next_atom_beyond_those_A": 3.15, "Voronoi_volume_A3": 12.2}, "nearest_atom_to_that_site_now_A": 1.7, "Ti_to_that_A": 4.09, "over_the_lowest_form_eV": {"r²SCAN": 0.0}}, {"form": "B", "Ti": {"height_A": 0.66, "neighbours_A": {"Ni": [2.26, 2.39, 2.47, 2.56, 2.68], "Si": [2.6, 2.78]}, "next_atom_beyond_those_A": 2.92, "Voronoi_volume_A3": 14.9, "from_the_nearest_Si_site_A": 0.62, "Bader_charge_e": 1.44}, "emptiest_Si_site_before_it_was_emptied": {"height_A": 0.95, "neighbours_A": {"Ni": [2.31, 2.32, 2.33, 2.34, 2.36, 2.38], "Si": [2.59, 2.61]}, "next_atom_beyond_those_A": 3.15, "Voronoi_volume_A3": 12.4}, "nearest_atom_to_that_site_now_A": 2.02, "Ti_to_that_A": 2.02, "over_the_lowest_form_eV": {"r²SCAN": 0.47}}, {"form": "C", "Ti": {"height_A": 1.03, "neighbours_A": {"Ni": [2.33, 2.36, 2.44, 2.51, 2.54, 2.55], "Si": [2.64, 2.71, 2.89]}, "next_atom_beyond_those_A": 3.21, "Voronoi_volume_A3": 13.6, "from_the_nearest_Si_site_A": 0.21, "Bader_charge_e": 1.43}, "emptiest_Si_site_before_it_was_emptied": {"height_A": 0.95, "neighbours_A": {"Ni": [2.31, 2.32, 2.33, 2.34, 2.36, 2.38], "Si": [2.59, 2.61]}, "next_atom_beyond_those_A": 3.15, "Voronoi_volume_A3": 12.4}, "nearest_atom_to_that_site_now_A": 2.27, "Ti_to_that_A": 3.28, "over_the_lowest_form_eV": {"r²SCAN": 0.8}}, {"form": "D", "Ti": {"height_A": 1.03, "neighbours_A": {"Ni": [2.35, 2.38, 2.43, 2.43, 2.54, 2.57], "Si": [2.62, 2.68, 2.94]}, "next_atom_beyond_those_A": 3.25, "Voronoi_volume_A3": 13.5, "from_the_nearest_Si_site_A": 0.19, "Bader_charge_e": 1.44}, "emptiest_Si_site_before_it_was_emptied": {"height_A": 0.95, "neighbours_A": {"Ni": [2.31, 2.32, 2.33, 2.34, 2.36, 2.38], "Si": [2.59, 2.61]}, "next_atom_beyond_those_A": 3.15, "Voronoi_volume_A3": 12.4}, "nearest_atom_to_that_site_now_A": 2.22, "Ti_to_that_A": 4.49, "over_the_lowest_form_eV": {"r²SCAN": 0.82}}, {"form": "E", "Ti": {"height_A": 1.12, "neighbours_A": {"Ni": [2.3, 2.31, 2.42, 2.57, 2.62, 2.83], "Si": [2.49, 2.75, 2.88]}, "next_atom_beyond_those_A": 2.89, "Voronoi_volume_A3": 13.6, "from_the_nearest_Si_site_A": 0.95, "Bader_charge_e": 1.44}, "emptiest_Si_site_before_it_was_emptied": {"height_A": 0.95, "neighbours_A": {"Ni": [2.31, 2.32, 2.33, 2.34, 2.36, 2.38], "Si": [2.59, 2.61]}, "next_atom_beyond_those_A": 3.15, "Voronoi_volume_A3": 12.4}, "nearest_atom_to_that_site_now_A": 1.87, "Ti_to_that_A": 3.23, "host_atoms_well_off_their_sites": 1, "over_the_lowest_form_eV": {"r²SCAN": 1.23}}], "main_hops": [{"hop": 1, "between_forms": ["B", "E"], "atoms_that_move_A": [["Si", 1.68], ["Ti", 1.47], ["Ni", 0.88]], "Ti_at_the_top": {"height_A": 1.11, "neighbours_A": {"Ni": [2.33, 2.34, 2.42, 2.54, 2.65, 2.69], "Si": [2.51, 2.8, 2.88, 2.9]}, "next_atom_beyond_those_A": 3.12, "Voronoi_volume_A3": 13.5, "Bader_charge_e": 1.44}, "top_over_its_two_ends_eV": {"r²SCAN": [1.07, 0.32]}, "top_over_the_lowest_form_eV": {"r²SCAN": 1.54}}, {"hop": 2, "between_forms": ["one that isn't listed", "one that isn't listed"], "atoms_that_move_A": [["Si", 3.14]], "Si_at_the_top": {"height_A": 2.78, "neighbours_A": {"Ni": [2.17, 2.19, 2.19, 2.3], "Si": [2.36]}, "next_atom_beyond_those_A": 2.67, "Voronoi_volume_A3": 12.8, "Bader_charge_e": 0.39}, "top_over_the_lowest_form_eV": {"r²SCAN": 1.58}}, {"hop": 3, "between_forms": ["D", "C"], "atoms_that_move_A": [["Si", 2.27]], "Si_at_the_top": {"height_A": 0.28, "neighbours_A": {"Ni": [2.15, 2.18]}, "next_atom_beyond_those_A": 2.46, "Voronoi_volume_A3": 14.3, "Bader_charge_e": 0.55}, "top_over_its_two_ends_eV": {"r²SCAN": [0.77, 0.79]}, "top_over_the_lowest_form_eV": {"r²SCAN": 1.59}}], "lowest_route_along_[100]": {"hops_in_a_repeat": 26, "repeat_A": {"[100]": 5.11, "[01-1]": 6.5}, "highest_hop": 3, "migration_barrier_eV": {"r²SCAN": 1.59, "PBEsol": 1.75, "RPBE": 1.43}}, "lowest_route_along_[01-1]": {"hops_in_a_repeat": 26, "repeat_A": {"[100]": 5.11, "[01-1]": 6.5}, "highest_hop": 3, "migration_barrier_eV": {"r²SCAN": 1.59, "PBEsol": 1.75, "RPBE": 1.43}}}], "result": {"in the perfect crystal": {"migration_barrier_eV": {"r²SCAN": 1.16, "PBEsol": 1.19, "RPBE": 1.06}}, "along [100]": {"migration_barrier_eV": {"r²SCAN": 1.59, "PBEsol": 1.75, "RPBE": 1.43}}, "along [01-1]": {"migration_barrier_eV": {"r²SCAN": 1.59, "PBEsol": 1.75, "RPBE": 1.43}}, "segregation_energy_eV_negative_if_bound": {"r²SCAN": -0.37, "PBEsol": -0.43, "RPBE": -0.33}, "easiest_top_over_the_lowest_state_in_the_perfect_crystal_eV": {"r²SCAN": 1.22, "PBEsol": 1.32, "RPBE": 1.1}, "easiest_direction_less_the_perfect_crystal_eV": {"r²SCAN": 0.43, "PBEsol": 0.56, "RPBE": 0.37}, "agreement": "The methods agree on the sign. In r²SCAN, PBEsol and RPBE the migration barrier is higher along the boundary. They span 0.19 eV, or 34% of the largest.", "with_the_segregation_energy_counted": {"about": "That difference plus the segregation energy is the change in the activation energy of the flux that this defect carries, while it's dilute and in equilibrium with the perfect crystal. A strongly bound one soon fills its sites, and then gains less. Another defect may carry more.", "easiest_direction_less_the_perfect_crystal_eV": {"r²SCAN": 0.07, "PBEsol": 0.13, "RPBE": 0.04}, "agreement": "In r²SCAN and PBEsol that flux has a higher activation energy along the boundary. In RPBE the difference is within 0.05 eV of zero. They span 0.09 eV, or 69% of the largest."}, "log10_rates": {"about": "The common logarithm of (kT/h) exp(−E/kT), per second, with that migration barrier as E. The prefactor is assumed, and entropies and correlation are left out, so it may be off by a few powers of ten. It's for a defect that is already there.", "at_100_C": {"easiest direction": {"r²SCAN": -8.6, "PBEsol": -10.7, "RPBE": -6.4, "spread": 4.3}, "perfect crystal": {"r²SCAN": -2.8, "PBEsol": -3.2, "RPBE": -1.4, "spread": 1.8}}, "at_400_C": {"easiest direction": {"r²SCAN": 1.2, "PBEsol": 0.0, "RPBE": 2.4, "spread": 2.4}, "perfect crystal": {"r²SCAN": 4.5, "PBEsol": 4.2, "RPBE": 5.2, "spread": 1.0}}}}, "structures": {"of": "Ti in place of Si, with one Si vacancy, at the boundary, relaxed in r²SCAN", "cell_A": [[5.111, 6.4961, 0.0], [-5.111, 6.4961, 0.0], [0.0, 0.0, 28.746]], "boundary_at_z_A": 14.37, "symbols": "Ni Ni Ni Ni Ni Ni Ni Ni Si Si Si Si Si Si Si Si Si Si Si Si Si Si Si Si Ni Ni Ni Ni Ni Ni Ni Ni Ni Ni Ni Ni Ni Ni Ni Ni Ni Ni Ni Ni Ni Ni Ni Ni Ni Ni Ni Ni Ni Ni Ni Ni Ni Ni Ni Ni Ni Ni Ni Ni Ni Ni Ni Ni Ni Ni Ni Ni Ni Ni Ni Ni Ni Ni Ni Ni Ni Ni Ni Ni Ni Ni Ni Ni Ni Ni Ni Ni Ni Ni Ni Ni Si Si Si Si Si Si Si Si Si Si Si Si Si Si Si Si Si Si Si Si Si Si Si Si Si Si Si Si Si Si Si Si Si Si Si Si Si Si Si Si Si Si Si Si Si Si Si Si Si Si Si Si Si Si Si Si Si Si Si Si Si Si Ti", "lowest_form_A": [[1.28, 5.98, 0.0], [3.83, 2.73, 0.0], [3.83, 5.33, 0.0], [1.28, 2.09, 0.0], [1.28, 12.48, 0.0], [3.83, 9.23, 0.0], [3.83, 11.83, 0.0], [1.28, 8.58, 0.0], [4.71, 0.76, 0.95], [0.4, 4.01, 0.95], [2.26, 5.54, 1.96], [2.85, 2.29, 1.96], [4.82, 2.29, 26.79], [0.29, 5.54, 26.79], [2.96, 0.76, 27.8], [2.15, 4.01, 27.8], [4.71, 7.26, 0.95], [0.4, 10.51, 0.95], [2.26, 12.04, 1.96], [2.85, 8.79, 1.96], [4.82, 8.79, 26.79], [0.29, 12.04, 26.79], [2.96, 7.26, 27.8], [2.15, 10.51, 27.8], [1.21, 0.97, 2.7], [3.89, 4.21, 2.7], [3.78, 0.42, 3.08], [1.31, 3.67, 3.08], [3.85, 5.94, 5.62], [1.22, 2.7, 5.64], [3.78, 2.11, 5.96], [1.3, 5.36, 5.91], [1.16, 4.35, 8.33], [3.86, 1.13, 8.47], [1.26, 0.52, 8.82], [3.79, 3.76, 8.76], [0.77, 6.48, 11.5], [3.8, 3.0, 11.25], [3.91, 5.68, 11.89], [1.35, 2.56, 11.74], [3.91, 0.57, 14.22], [1.34, 3.8, 14.27], [1.34, 1.23, 14.37], [3.85, 4.47, 14.39], [3.93, 5.54, 17.02], [1.28, 2.28, 17.0], [1.36, 6.08, 17.39], [3.84, 2.82, 17.37], [1.28, 0.56, 19.93], [3.9, 3.8, 19.93], [1.35, 4.38, 20.26], [3.83, 1.14, 20.26], [3.89, 2.11, 22.8], [1.26, 5.36, 22.8], [3.81, 5.94, 23.14], [1.33, 2.69, 23.14], [3.88, 0.42, 25.67], [1.25, 3.66, 25.67], [1.34, 0.96, 26.05], [3.78, 4.21, 26.05], [1.21, 7.46, 2.69], [3.89, 10.71, 2.69], [3.79, 6.92, 3.08], [1.31, 10.16, 3.08], [3.85, 12.45, 5.61], [1.23, 9.18, 5.62], [3.77, 8.6, 5.94], [1.3, 11.87, 5.95], [1.22, 10.85, 8.48], [3.85, 7.64, 8.57], [1.31, 7.0, 8.85], [3.78, 10.29, 8.79], [1.24, 12.62, 11.3], [3.91, 9.33, 11.27], [3.62, 12.09, 11.67], [1.34, 8.89, 11.78], [3.88, 7.04, 14.32], [1.33, 10.29, 14.35], [1.37, 7.7, 14.44], [3.88, 10.97, 14.38], [3.94, 12.02, 17.03], [1.26, 8.79, 17.01], [1.37, 12.59, 17.4], [3.84, 9.33, 17.41], [1.27, 7.05, 19.93], [3.9, 10.3, 19.93], [1.34, 10.88, 20.26], [3.83, 7.64, 20.26], [3.89, 8.61, 22.8], [1.26, 11.85, 22.8], [3.82, 12.44, 23.13], [1.33, 9.19, 23.14], [3.88, 6.91, 25.67], [1.25, 10.16, 25.67], [1.34, 7.46, 26.05], [3.78, 10.71, 26.05], [0.33, 5.6, 3.84], [4.76, 2.34, 3.87], [2.92, 3.99, 4.81], [2.17, 0.76, 4.81], [4.74, 4.06, 6.71], [0.31, 0.81, 6.76], [2.9, 5.68, 7.73], [2.17, 2.4, 7.72], [4.68, 5.68, 9.7], [0.43, 2.53, 9.61], [2.89, 1.03, 10.6], [0.16, 4.39, 12.46], [2.13, 5.85, 13.32], [3.07, 2.54, 13.34], [0.44, 5.78, 15.27], [4.75, 2.49, 15.23], [2.92, 0.94, 16.22], [2.31, 4.21, 16.26], [4.8, 0.9, 18.17], [0.4, 4.14, 18.17], [2.23, 2.5, 19.11], [2.96, 5.75, 19.12], [0.4, 2.44, 21.05], [4.77, 5.69, 21.05], [2.22, 0.81, 22.02], [2.94, 4.06, 22.01], [0.38, 0.74, 23.94], [4.76, 3.99, 23.94], [2.91, 2.34, 24.89], [2.22, 5.59, 24.89], [0.34, 12.09, 3.86], [4.76, 8.84, 3.86], [2.9, 10.5, 4.8], [2.17, 7.24, 4.8], [4.68, 10.56, 6.67], [0.36, 7.29, 6.74], [2.89, 12.18, 7.71], [2.17, 8.9, 7.73], [4.68, 12.25, 9.61], [0.34, 8.97, 9.7], [2.2, 10.65, 10.54], [2.79, 7.38, 10.68], [0.29, 10.71, 12.43], [4.95, 7.59, 12.44], [2.16, 12.29, 13.42], [3.0, 9.03, 13.41], [0.44, 12.27, 15.29], [4.77, 9.03, 15.28], [2.9, 7.47, 16.29], [2.3, 10.72, 16.31], [4.81, 7.41, 18.18], [0.37, 10.66, 18.17], [2.22, 9.0, 19.12], [2.96, 12.25, 19.13], [0.39, 8.94, 21.05], [4.78, 12.18, 21.05], [2.22, 7.3, 22.02], [2.94, 10.55, 22.01], [0.38, 7.24, 23.94], [4.76, 10.49, 23.94], [2.91, 8.84, 24.88], [2.22, 12.09, 24.89], [2.1, 4.72, 10.54]], "top_of_the_easiest_route_A": [[1.28, 5.98, 0.0], [3.83, 2.73, 0.0], [3.83, 5.33, 0.0], [1.28, 2.09, 0.0], [1.28, 12.48, 0.0], [3.83, 9.23, 0.0], [3.83, 11.83, 0.0], [1.28, 8.58, 0.0], [4.71, 0.76, 0.95], [0.4, 4.01, 0.95], [2.26, 5.54, 1.96], [2.85, 2.29, 1.96], [4.82, 2.29, 26.79], [0.29, 5.54, 26.79], [2.96, 0.76, 27.8], [2.15, 4.01, 27.8], [4.71, 7.26, 0.95], [0.4, 10.51, 0.95], [2.26, 12.04, 1.96], [2.85, 8.79, 1.96], [4.82, 8.79, 26.79], [0.29, 12.04, 26.79], [2.96, 7.26, 27.8], [2.15, 10.51, 27.8], [1.22, 0.96, 2.69], [3.89, 4.21, 2.69], [3.8, 0.41, 3.07], [1.32, 3.66, 3.07], [3.87, 5.93, 5.61], [1.24, 2.68, 5.59], [3.78, 2.11, 5.93], [1.33, 5.36, 5.95], [1.25, 4.38, 8.52], [3.86, 1.12, 8.45], [1.32, 0.52, 8.79], [3.8, 3.76, 8.81], [1.17, 5.97, 11.15], [3.87, 2.76, 11.35], [3.81, 5.4, 11.72], [1.31, 2.15, 11.7], [3.91, 0.51, 14.39], [1.09, 3.6, 14.46], [1.23, 1.08, 14.27], [3.89, 4.34, 14.33], [3.91, 5.49, 17.01], [1.21, 2.29, 17.05], [1.32, 6.05, 17.55], [3.81, 2.83, 17.43], [1.24, 0.57, 19.95], [3.87, 3.8, 19.96], [1.31, 4.41, 20.23], [3.79, 1.16, 20.3], [3.87, 2.13, 22.81], [1.24, 5.38, 22.8], [3.8, 5.95, 23.15], [1.32, 2.71, 23.15], [3.87, 0.42, 25.67], [1.24, 3.67, 25.67], [1.34, 0.96, 26.06], [3.77, 4.22, 26.05], [1.22, 7.46, 2.7], [3.89, 10.71, 2.69], [3.8, 6.91, 3.07], [1.31, 10.16, 3.07], [3.87, 12.44, 5.58], [1.24, 9.19, 5.59], [3.8, 8.61, 5.96], [1.31, 11.85, 5.94], [1.24, 10.84, 8.47], [3.87, 7.61, 8.52], [1.3, 7.01, 8.75], [3.79, 10.25, 8.73], [1.24, 12.5, 11.31], [3.91, 9.19, 11.15], [3.77, 11.96, 11.66], [1.37, 8.67, 11.67], [3.81, 6.78, 14.41], [1.42, 10.18, 14.38], [1.38, 7.67, 14.59], [3.88, 11.04, 14.34], [3.89, 12.05, 17.07], [1.23, 8.78, 17.08], [1.32, 12.58, 17.43], [3.75, 9.31, 17.36], [1.25, 7.06, 19.97], [3.87, 10.31, 19.96], [1.32, 10.9, 20.29], [3.81, 7.65, 20.27], [3.88, 8.62, 22.8], [1.24, 11.87, 22.81], [3.8, 12.45, 23.15], [1.32, 9.2, 23.16], [3.87, 6.91, 25.67], [1.24, 10.16, 25.67], [1.34, 7.46, 26.05], [3.78, 10.71, 26.06], [0.35, 5.59, 3.85], [4.76, 2.34, 3.85], [2.92, 3.99, 4.8], [2.18, 0.74, 4.79], [4.75, 4.04, 6.73], [0.35, 0.8, 6.73], [2.94, 5.67, 7.71], [2.19, 2.43, 7.68], [4.75, 5.7, 9.61], [0.4, 2.47, 9.56], [2.21, 4.05, 10.62], [2.9, 0.84, 10.55], [0.12, 3.97, 12.44], [4.84, 0.91, 12.41], [2.9, 2.45, 13.48], [0.41, 5.72, 15.47], [4.74, 2.48, 15.31], [2.79, 0.98, 16.26], [2.29, 4.15, 16.24], [4.76, 0.91, 18.22], [0.31, 4.1, 18.16], [2.19, 2.51, 19.12], [2.96, 5.76, 19.16], [0.38, 2.47, 21.05], [4.75, 5.7, 21.07], [2.19, 0.82, 22.03], [2.91, 4.07, 22.02], [0.37, 0.76, 23.95], [4.74, 4.0, 23.95], [2.9, 2.35, 24.89], [2.21, 5.6, 24.89], [0.34, 12.09, 3.85], [4.76, 8.84, 3.86], [2.92, 10.49, 4.8], [2.2, 7.24, 4.8], [4.77, 10.56, 6.7], [0.35, 7.3, 6.69], [2.91, 12.15, 7.66], [2.17, 8.89, 7.68], [4.68, 12.21, 9.52], [0.36, 8.94, 9.61], [2.23, 10.55, 10.55], [2.88, 7.27, 10.59], [0.37, 10.59, 12.45], [4.71, 7.38, 12.47], [2.18, 12.2, 13.41], [3.59, 8.94, 14.65], [0.47, 12.16, 15.28], [2.85, 7.37, 16.4], [2.26, 10.73, 16.35], [4.78, 7.42, 18.16], [0.35, 10.65, 18.21], [2.21, 9.01, 19.15], [2.93, 12.26, 19.16], [0.38, 8.95, 21.07], [4.75, 12.2, 21.06], [2.21, 7.32, 22.04], [2.92, 10.57, 22.04], [0.37, 7.26, 23.95], [4.75, 10.51, 23.95], [2.91, 8.85, 24.89], [2.21, 12.09, 24.9], [1.89, 5.67, 13.38]]}, "run_times": ["search for forms and paths on the learned potential PET-MAD (159 atoms): 5,427 s on 16 vCPUs (Intel Xeon).", "r²SCAN relaxations of forms, paths and saddles in the DFT code, 22 runs (159 atoms): 20 to 128 s each on one H100.", "force constants on the learned potential PET-MAD, from which DFT's optimiser starts, 16 runs (159 atoms): 44 to 295 s each on 8 vCPUs (AMD EPYC, Intel Xeon).", "search for forms and paths on the learned potential PET-MAD, 14 runs (95 to 159 atoms): 2 to 1,082 s each on 8 vCPUs (AMD EPYC, Intel Xeon).", "r²SCAN single point, with a search for lower electronic states, in the DFT code, 8 runs (159 atoms): 46 to 53 s each on one H100.", "PBEsol stresses of the perfect crystal, for its lattice, in the DFT code (8 atoms): 54 s on 16 vCPUs (AMD EPYC).", "PBEsol single point, with a search for lower electronic states, in the DFT code, 3 runs (159 atoms): 22 to 27 s each on one H100.", "RPBE stresses of the perfect crystal, for its lattice, in the DFT code (8 atoms): 49 s on 16 vCPUs (AMD EPYC).", "RPBE single point, with a search for lower electronic states, in the DFT code, 4 runs (159 to 160 atoms): 20 to 24 s each on one H100.", "r²SCAN single point, with a search for lower electronic states, in the DFT code (160 atoms): 42 s on one H200.", "PBEsol single point, with a search for lower electronic states, in the DFT code (160 atoms): 29 s on one H200.", "r²SCAN relaxations of forms, paths and saddles in the DFT code, 10 runs (95 atoms): 202 to 866 s each on 8 vCPUs (AMD EPYC, AMD EPYC 9755, Intel Xeon).", "r²SCAN single point, with a search for lower electronic states, in the DFT code, 6 runs (95 to 96 atoms): 413 to 778 s each on 8 vCPUs (AMD EPYC, AMD EPYC 9755).", "PBEsol single point, with a search for lower electronic states, in the DFT code, 4 runs (95 to 96 atoms): 172 to 309 s each on 8 vCPUs (AMD EPYC, AMD EPYC 9755).", "RPBE single point, with a search for lower electronic states, in the DFT code, 4 runs (95 to 96 atoms): 156 to 326 s each on 8 vCPUs (AMD EPYC, AMD EPYC 9755)."]}